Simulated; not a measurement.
{"formula": "RaSrCaMoO6", "space_group": "F-43m", "property": "band gap", "method": {"name": "HSE06, without phonons or spin–orbit coupling, but for the values that name the coupling", "program": "dft", "known_error": "In our tests on 25 oxides of early transition metals to which it gave 2 to 4 eV, HSE06 missed the measured gap, mostly an edge of absorption, by 0.4 eV on average, and was usually too wide."}, "notes": ["The change that spin–orbit coupling makes to the gap is from HSE06 made self-consistent with it.", "The remaining notes are on the crystal's structure and ground state.", "Nearly all the compounds of Ra from which the hull is built are copies of like elements' compounds, so a missing competing phase is likelier than usual."], "structure": {"cell": {"a": 8.374}, "sites": [["Ra", "4a", 0, 0, 0], ["Sr", "4b", 0.5, 0.5, 0.5], ["Ca", "4c", 0.25, 0.25, 0.25], ["Mo", "4d", 0.75, 0.75, 0.75], ["O", "24g", 0.5209, 0.25, 0.25]], "relaxed_in": "r²SCAN", "starting_structure": "a guess, made by putting other elements into another crystal's structure, with its cell estimated from like compounds, by learned potentials and a fit to DFT's volumes"}, "values": {"band_gap_eV": 3.44, "gap_type": "indirect", "valence_top_at": "Γ", "conduction_bottom_at": "X", "least_direct_gap_eV": 3.49, "least_direct_gap_at": "X", "band_gap_with_spin_orbit_eV": 3.44, "least_direct_gap_with_spin_orbit_eV": 3.49}, "ground_state": {"method": "r²SCAN", "program": "dft", "energy_above_hull_meV_per_atom": 43, "band_gap_eV": 2.49, "band_gap_with_spin_orbit_eV": 2.49, "magnetic_order": "none"}, "run_times": {"this_property": ["HSE06 single point (10 atoms, 4×4×4 k-mesh): 26 s on 16 vCPUs (Intel Xeon).", "HSE06 single point with band energies (10 atoms, 3×3×3 k-mesh, bands at 1 k-point): 8 s on 16 vCPUs (Intel Xeon).", "HSE06+SOC single point with band energies (10 atoms, 3×3×3 k-mesh, bands at 1 k-point): 79 s on 32 vCPUs (Intel Xeon).", "Together these used 51 vCPU-minutes."]}}